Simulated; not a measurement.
{"property": "how strain changes a point defect's energies", "host": "β-Si3N4", "formula": "Si3N4", "defect": "Mg on a site of Si paired with a vacancy of N", "symbol": "Mg_Si–v_N", "method": "Plane-wave PAW DFT, in a supercell of 168 sites with one k-point away from Γ, Gaussian smearing of 0.01 eV and no symmetry, at 0 K and without vibrations, dispersion or spin–orbit coupling. Each charge starts from its own lowest site, structure and spin, which a search of many sites, rebonded shapes and random moves had found in r²SCAN and HSE06, without strain and with an older build. HSE06 relaxed the atoms to 0.005 eV/Å without strain, and to 0.01 at each strain of the series. DD-r²SCAN and r²SCAN each moved the atoms again, without strain. Each method has its own lattice and elastic constants, and its cutoff's middle is 510 eV in HSE06, 570 eV in DD-r²SCAN and 570 eV in r²SCAN. DD-r²SCAN is a dielectric-dependent global hybrid on r²SCAN, whose 24.8% of exact exchange is the inverse of r²SCAN's optical permittivity. Each relaxed cell was searched for lower electronic states, with an open shell's net spin held. A strained one starts from the unstrained structure and magnetic order, so another form may come lower under strain. Dipoles come from the stress less the perfect supercell's, averaged over the defect's own symmetry. Charged formation energies have Kumagai and Oba's correction, with r²SCAN's static permittivity and its slope in the strain. Their dipoles take the band edge's own slope, in place of the program's estimated offset.", "known_error": "Against measurements, and as a share of their mean size, HSE06 missed the volumes of 12 dopants in Si, Ge, GaAs and diamond by 20% on average, the pressure shifts of 16 levels in Si, Ge, GaAs and InP by 19%, and the traceless dipoles of 6 defects in Si and diamond by 26%, with every clear sign right. Most of those levels' shifts are largely the band's own. No other host was checked, and so no oxide or nitride.", "definitions": "Strain and stress are positive in tension. The conventional cell's a lies along x and its b in the plane of x and y, and tensors are listed as xx, yy, zz, yz, xz and xy. The elastic dipole is minus the formation energy's slope in the strain, with the atoms' chemical potentials fixed. The relaxation volume is that energy's slope in the pressure, where 1 Å³ is 6.24 meV/GPa. It's the crystal's change of volume at a fixed number of sites. An atom's listed neighbours are only its nearest, and may leave out bonds that are over about a tenth longer. So these volumes and the series leave out the new site that a vacancy's atom may take elsewhere, which its formation volume and enthalpy would include. A charged defect's values depend on where its electrons go, and have the Fermi level tied to the valence band's top unless they name the conduction band. Where a strain splits either edge, dipoles and slopes take its mean, while the series takes the highest valence state and the lowest conduction one. Under biaxial strain the crystal is a film on the named plane with a free face, and under uniaxial stress a bar along the named direction with free sides, both by linear elasticity. Slopes are for the printed orientation under each equivalent plane or direction. The series takes at each sign the one that lowers the energy most, as if the defect could turn. Each charge is oriented and turned by itself, so the difference of two charges' printed slopes needn't be a level's. The values hold only for the printed form and its copies under the host's symmetry. Any form on an unlike site or along an unlike bond wasn't strained, though it can lie close in energy and have slopes of the other sign.", "notes": ["By the search it can also take the charge -3, at which it wasn't strained.", "All the methods share a supercell and k-point that needn't have the host's symmetry. Where an unpaired electron has nearly equal orbitals to choose from, that can pick one or turn the dipole.", "At a biaxial strain of +2% in HSE06, the charge +1 may have changed its form, as an atom moved 0.98 Å and its energy is 25 meV lower than the stresses account for."], "host_crystal": {"space_group": "P6_3/m", "a_b_c_Å": {"HSE06": [7.598, 7.598, 2.903], "DD-r²SCAN": [7.566, 7.566, 2.892], "r²SCAN": [7.605, 7.605, 2.906]}, "volume_per_atom_Å3": {"HSE06": 10.36, "DD-r²SCAN": 10.24, "r²SCAN": 10.4}, "bulk_modulus_GPa": {"HSE06": 257, "DD-r²SCAN": 269, "r²SCAN": 254}, "elastic_constants_in_HSE06_GPa": {"C11": 439, "C12": 199, "C13": 116, "C33": 571, "C44": 109, "C66": 120}, "band_gap_eV": {"HSE06": 5.78, "DD-r²SCAN": 7.01, "r²SCAN": 4.99}, "gap_under_pressure_meV_per_GPa": {"HSE06": 13.8, "DD-r²SCAN": 14.1, "r²SCAN": 14.4}, "dipole_to_add_per_unit_charge_for_the_conduction_band_in_HSE06_eV": [-4.3, -4.3, 21.1, 0.0, 0.0, 0.0]}, "states": [{"charge": 1, "net_spin_μB": 0, "structure_in_HSE06": {"point_group_within_0.1_Å": "m", "in_words": "One Mg has 3 N at 1.90 to 1.91 Å, and lies on a site of Si, which in the perfect crystal has 4 neighbours at a mean 1.73 Å. A site of N, which in the perfect crystal has 3 neighbours at a mean 1.73 Å, is empty, with 1 Mg at 1.79 Å and 2 Si at 2.47 to 2.48 Å from its middle. The host's other largest moves are Si by 0.75 Å and Si by 0.75 Å.", "nearest_atoms_Å": ["Mg -0.69 0.57 0.00", "N -0.60 1.54 -1.63", "N -2.12 -0.70 0.00", "N -0.61 1.54 1.63", "Si 0.41 -3.03 0.00", "Si 2.96 0.42 0.00"]}, "Bader_charges_and_volumes_in_HSE06": "Mg +1.70 e and 6.0 Å³; the perfect host's N -2.39 e and 15.7 Å³; the perfect host's Si +3.19 e and 3.2 Å³", "elastic_dipole_eV": {"HSE06": [14.2, 23.7, 13.7, 0.0, 0.0, 0.4], "DD-r²SCAN": [15.0, 24.3, 13.5, 0.0, 0.0, 0.4], "r²SCAN": [14.3, 23.1, 13.0, 0.0, 0.0, 0.2]}, "relaxation_volume_Å3": {"HSE06": 10.8, "DD-r²SCAN": 10.6, "r²SCAN": 10.7}, "relaxation_volume_with_the_Fermi_level_at_the_conduction_band_Å3": {"HSE06": 13.0, "DD-r²SCAN": 12.8, "r²SCAN": 13.0}, "slopes_of_the_formation_energy": {"meV_per_%_of_biaxial_strain": {"(0 0 1)": {"HSE06": -323, "DD-r²SCAN": -338, "r²SCAN": -322}}, "meV_per_%_of_strain_under_uniaxial_stress": {"[1 0 0]": {"HSE06": -25, "DD-r²SCAN": -31, "r²SCAN": -31}, "[1 1 0]": {"HSE06": -133, "DD-r²SCAN": -136, "r²SCAN": -127}, "[0 1 0]": {"HSE06": -122, "DD-r²SCAN": -126, "r²SCAN": -122}}}}, {"charge": -1, "net_spin_μB": 0, "structure_in_HSE06": {"point_group_within_0.1_Å": "m", "in_words": "One Mg has 3 N at 1.94 to 1.95 Å, and lies 0.15 Å from a site of Si, which in the perfect crystal has 4 neighbours at a mean 1.73 Å. A site of N, which in the perfect crystal has 3 neighbours at a mean 1.73 Å, is empty, with 1 Mg at 1.62 Å and 2 Si at 1.64 to 1.66 Å from its middle.", "nearest_atoms_Å": ["Mg -0.61 0.53 0.00", "Si 2.16 0.02 0.00", "Si 0.47 -2.19 0.00", "N -0.72 1.56 -1.64", "N -0.72 1.56 1.63", "N -2.20 -0.61 0.00"]}, "Bader_charges_and_volumes_in_HSE06": "Mg +1.68 e and 5.1 Å³", "elastic_dipole_eV": {"HSE06": [-0.3, 4.8, 11.4, 0.0, 0.0, -3.4], "DD-r²SCAN": [-0.2, 5.1, 12.0, 0.0, 0.0, -3.7], "r²SCAN": [0.3, 5.3, 11.5, 0.0, 0.0, -3.3]}, "relaxation_volume_Å3": {"HSE06": 3.2, "DD-r²SCAN": 3.2, "r²SCAN": 3.5}, "relaxation_volume_with_the_Fermi_level_at_the_conduction_band_Å3": {"HSE06": 1.0, "DD-r²SCAN": 0.9, "r²SCAN": 1.2}, "slopes_of_the_formation_energy": {"meV_per_%_of_biaxial_strain": {"(0 0 1)": {"HSE06": 1, "DD-r²SCAN": 0, "r²SCAN": -10}}, "meV_per_%_of_strain_under_uniaxial_stress": {"[1 0 0]": {"HSE06": 37, "DD-r²SCAN": 38, "r²SCAN": 33}, "[1 1 0]": {"HSE06": 24, "DD-r²SCAN": 26, "r²SCAN": 20}, "[0 1 0]": {"HSE06": -60, "DD-r²SCAN": -64, "r²SCAN": -62}}}}, {"charge": -2, "net_spin_μB": 1, "structure_in_HSE06": {"point_group_within_0.04_Å": "m", "in_words": "One Mg has 3 N at 1.99 to 2.00 Å and 2 Si at 2.64 to 2.71 Å, and lies 0.33 Å from a site of Si, which in the perfect crystal has 4 neighbours at a mean 1.73 Å. A site of N, which in the perfect crystal has 3 neighbours at a mean 1.73 Å, is empty, with 1 Mg at 1.41 Å and 2 Si at 1.69 Å from its middle. The largest moments, in μB, are 0.27 on Si and 0.26 on Si.", "nearest_atoms_Å": ["Mg -0.54 0.45 0.00", "Si 2.08 0.23 0.00", "Si 0.31 -2.12 0.00", "N -0.78 1.61 1.59", "N -0.78 1.61 -1.60", "N -2.28 -0.53 0.00"]}, "Bader_charges_and_volumes_in_HSE06": "Mg +1.68 e and 5.0 Å³", "elastic_dipole_eV": {"HSE06": [6.7, 15.0, 13.3, 0.0, 0.0, 4.2], "DD-r²SCAN": [7.0, 15.6, 14.0, 0.0, 0.0, 4.4], "r²SCAN": [7.0, 15.2, 13.3, 0.0, 0.0, 4.2]}, "relaxation_volume_Å3": {"HSE06": 7.2, "DD-r²SCAN": 7.2, "r²SCAN": 7.4}, "relaxation_volume_with_the_Fermi_level_at_the_conduction_band_Å3": {"HSE06": 2.8, "DD-r²SCAN": 2.7, "r²SCAN": 2.8}, "slopes_of_the_formation_energy": {"meV_per_%_of_biaxial_strain": {"(0 0 1)": {"HSE06": -163, "DD-r²SCAN": -169, "r²SCAN": -169}}, "meV_per_%_of_strain_under_uniaxial_stress": {"[1 0 0]": {"HSE06": 12, "DD-r²SCAN": 12, "r²SCAN": 9}, "[1 1 0]": {"HSE06": -129, "DD-r²SCAN": -134, "r²SCAN": -130}, "[0 1 0]": {"HSE06": -25, "DD-r²SCAN": -25, "r²SCAN": -26}}}}], "levels": [{"transition": "(+1/-1)", "above_the_valence_band_eV": {"HSE06": 1.3, "DD-r²SCAN": 1.81, "r²SCAN": 0.67}, "growth_of_its_distance_from_the_valence_band_meV_per_GPa": {"HSE06": -24, "DD-r²SCAN": -23, "r²SCAN": -23}, "growth_of_its_distance_from_the_conduction_band_meV_per_GPa": {"HSE06": 38, "DD-r²SCAN": 37, "r²SCAN": 37}}, {"transition": "(-1/-2)", "above_the_valence_band_eV": {"HSE06": 4.36, "DD-r²SCAN": 4.95, "r²SCAN": 3.68}, "growth_of_its_distance_from_the_valence_band_meV_per_GPa": {"HSE06": 25, "DD-r²SCAN": 25, "r²SCAN": 25}, "growth_of_its_distance_from_the_conduction_band_meV_per_GPa": {"HSE06": -12, "DD-r²SCAN": -11, "r²SCAN": -10}}], "agreement_of_the_methods": "Each of the defect's volumes and slopes has 3 methods. Of the 22 that aren't close to zero, they differ on the sign of 1 (the biaxial slope for the charge -1 on (0 0 1)), and their range is a median 6% of the largest size. They agree on the order of the charges' volumes.", "series_in_HSE06": {"hydrostatic_pressure": {"volume_change_%": [-1.5, 0.0, 1.5], "pressure_GPa": [3.96, 0.0, -3.74], "band_gap_eV": [5.837, 5.784, 5.731], "charge_+1": {"change_in_formation_energy_meV": [242, 0, -272], "the_same_at_the_conduction_band_meV": [295, 0, -325], "mean_distance_from_Mg_to_its_3_nearest_N_Å": [1.907, 1.906, 1.906], "mean_distance_from_an_empty_site_of_N_to_its_neighbours_Å": [2.212, 2.248, 2.293]}, "charge_-1": {"change_in_formation_energy_meV": [67, 0, -87], "mean_distance_from_Mg_to_its_3_nearest_N_Å": [1.931, 1.941, 1.95], "mean_distance_from_an_empty_site_of_N_to_its_neighbours_Å": [1.618, 1.642, 1.666]}, "charge_-2": {"change_in_formation_energy_meV": [169, 0, -184], "mean_distance_from_Mg_to_its_3_nearest_N_Å": [1.979, 1.992, 2.005], "mean_distance_from_an_empty_site_of_N_to_its_neighbours_Å": [1.577, 1.595, 1.613]}, "(+1/-1)_above_the_valence_band_eV": [1.209, 1.297, 1.389], "(-1/-2)_above_the_valence_band_eV": [4.461, 4.36, 4.263]}, "biaxial_strain_on_(0 0 1)": {"strain_%": [-2.0, -1.0, 0.0, 1.0, 2.0], "stress_GPa": [-12.24, -6.02, 0.0, 5.8, 11.34], "volume_change_per_unit_strain": 1.59, "band_gap_eV": [5.433, 5.61, 5.784, 5.918, 5.763], "rise_of_the_valence_top_beyond_its_mean_slope_meV": [2, 1, 0, 1, 4], "charge_+1": {"change_in_formation_energy_meV": [415, 275, 0, -358, -826], "the_same_at_the_conduction_band_meV": [64, 101, 0, -224, -847], "mean_distance_from_Mg_to_its_3_nearest_N_Å": [1.923, 1.909, 1.906, 1.904, 1.923], "mean_distance_from_an_empty_site_of_N_to_its_neighbours_Å": [2.24, 2.21, 2.248, 2.303, 2.585]}, "charge_-1": {"change_in_formation_energy_meV": [-110, -27, 0, -26, -105], "mean_distance_from_Mg_to_its_3_nearest_N_Å": [1.921, 1.931, 1.941, 1.95, 1.961], "mean_distance_from_an_empty_site_of_N_to_its_neighbours_Å": [1.582, 1.611, 1.642, 1.674, 1.709]}, "charge_-2": {"change_in_formation_energy_meV": [240, 142, 0, -186, -418], "mean_distance_from_Mg_to_its_3_nearest_N_Å": [1.965, 1.978, 1.992, 2.006, 2.02], "mean_distance_from_an_empty_site_of_N_to_its_neighbours_Å": [1.546, 1.57, 1.595, 1.621, 1.649]}, "(+1/-1)_above_the_valence_band_eV": [1.034, 1.145, 1.297, 1.463, 1.657], "(-1/-2)_above_the_valence_band_eV": [4.71, 4.529, 4.36, 4.2, 4.046]}, "uniaxial_stress_along_[1 0 0]_unless_another_is_named": {"strain_%": [-1.0, 0.0, 1.0], "stress_GPa": [-3.38, 0.0, 3.43], "volume_change_per_unit_strain": 0.46, "band_gap_eV": [5.732, 5.784, 5.831], "charge_+1": {"direction": ["[1 0 0]", null, "[1 1 0]"], "change_in_formation_energy_meV": [12, 0, -152], "the_same_at_the_conduction_band_meV": [-40, 0, -105], "mean_distance_from_Mg_to_its_3_nearest_N_Å": [1.909, 1.906, 1.903], "mean_distance_from_an_empty_site_of_N_to_its_neighbours_Å": [2.247, 2.248, 2.283]}, "charge_-1": {"direction": ["[1 0 0]", null, "[0 1 0]"], "change_in_formation_energy_meV": [-46, 0, -68], "mean_distance_from_Mg_to_its_3_nearest_N_Å": [1.938, 1.941, 1.944], "mean_distance_from_an_empty_site_of_N_to_its_neighbours_Å": [1.635, 1.642, 1.649]}, "charge_-2": {"direction": ["[1 0 0]", null, "[1 1 0]"], "change_in_formation_energy_meV": [-24, 0, -139], "mean_distance_from_Mg_to_its_3_nearest_N_Å": [1.988, 1.992, 1.997], "mean_distance_from_an_empty_site_of_N_to_its_neighbours_Å": [1.59, 1.595, 1.605]}, "(+1/-1)_above_the_valence_band_eV": [1.267, 1.297, 1.338], "(-1/-2)_above_the_valence_band_eV": [4.382, 4.36, 4.289]}}, "run_times": ["HSE06 relaxation and search for lower states of the perfect supercell, in the DFT code (168 atoms): 25 s on one H200.", "HSE06 relaxation and search for lower states, in the DFT code, 4 runs (167 atoms): 32 to 44 s each on one H100.", "HSE06 relaxations and searches for lower states under strain of the perfect supercell, in the DFT code, 4 runs (168 atoms): 36 to 72 s each on one H200.", "HSE06 relaxations and searches for lower states under strain of the perfect supercell, in the DFT code (168 atoms): 38 s on one H100.", "HSE06 relaxations and searches for lower states under strain, in the DFT code, 3 runs (167 atoms): 174 to 189 s each on one H100.", "DD-r²SCAN relaxation and search for lower states of the perfect supercell, in the DFT code (168 atoms): 33 s on one H100.", "DD-r²SCAN relaxation and search for lower states, in the DFT code, 3 runs (167 atoms): 33 to 52 s each on one H100.", "r²SCAN relaxation and search for lower states of the perfect supercell, in the DFT code (168 atoms): 95 s on 8 vCPUs (AMD EPYC).", "r²SCAN relaxation and search for lower states, in the DFT code, 3 runs (167 atoms): 86 to 367 s each on 8 vCPUs (AMD EPYC, Intel Xeon)."]}